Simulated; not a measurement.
{"series": "Pairs of Na on a site of Mg with a defect on a site of Mg in rock-salt MgO, at the charge -1", "what_changes": "the partner", "about": "These values are gathered from the members' own records, and the series may have further members that aren't given here. A pair of members is compared in the methods that have both. The methods disagree on it if two put it in opposite orders, each by more than any stated margin, and it's otherwise too close to tell if one is within that margin. Signs are counted likewise. A percentage is null where the mean size is within the margin. Agreement between methods doesn't show that they're right.", "quantities": [{"quantity": "the relaxation volume with the Fermi level tied to the valence band's edge, in Å³", "methods_and_checks": ["Plane-wave PAW DFT, from supercells' stresses, with each method on its own lattice. Against measurements, and as a share of their mean size, HSE06 missed the volumes of 12 dopants in Si, Ge, GaAs and diamond by 20% on average, the pressure shifts of 16 levels in Si, Ge, GaAs and InP by 19%, and the traceless dipoles of 6 defects in Si and diamond by 26%, with every clear sign right. Most of those levels' shifts are largely the band's own. No other host was checked, and so no oxide or nitride."], "members": [{"member": "B on a site of Mg", "HSE06": 7.2, "DD-r²SCAN": 6.4, "r²SCAN": 6.7}, {"member": "Li on a site of Mg", "HSE06": 6.3, "DD-r²SCAN": 6.2, "HSEsol": 5.7}, {"member": "Na on a site of Mg", "HSE06": 11.5, "DD-r²SCAN": 11.1, "HSEsol": 10.8}, {"member": "Ti on a site of Mg", "HSE06": 9.1, "DD-r²SCAN": 9.2, "r²SCAN": 8.8}, {"member": "a vacancy of Mg", "HSE06": 8.1, "DD-r²SCAN": 8.0, "r²SCAN": 6.6}], "agreement": {"margin": 0.7, "all methods": {"on_each_member's_sign": {"agree": 5, "disagree": 0}, "on_each_pair's_order": {"agree": 8, "disagree": 0, "too_close_to_tell": 2}}, "DD-r²SCAN against HSE06": {"on_each_member's_sign": {"agree": 5, "disagree": 0}, "on_each_pair's_order": {"agree": 9, "disagree": 0, "too_close_to_tell": 1}, "mean_difference": -0.26, "mean_absolute_difference_as_percent_of_the_mean_size": 3.6, "mean_absolute_difference_in_changes_between_members_as_percent_of_their_mean_size": 17.1}, "r²SCAN against HSE06": {"on_each_member's_sign": {"agree": 3, "disagree": 0}, "on_each_pair's_order": {"agree": 2, "disagree": 0, "too_close_to_tell": 1}, "mean_difference": -0.767, "mean_absolute_difference_as_percent_of_the_mean_size": 9.4, "mean_absolute_difference_in_changes_between_members_as_percent_of_their_mean_size": 63.2}, "HSEsol against HSE06": {"on_each_member's_sign": {"agree": 2, "disagree": 0}, "on_each_pair's_order": {"agree": 1, "disagree": 0}, "mean_difference": -0.65, "mean_absolute_difference_as_percent_of_the_mean_size": 7.3, "mean_absolute_difference_in_changes_between_members_as_percent_of_their_mean_size": 1.9}}}]}